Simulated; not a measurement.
{"formula": "Cs3BiSb2O6", "space_group": "P-3m1", "property": "Bader charges", "method": {"name": "r²SCAN, with Bader's analysis of the density", "program": "our DFT code", "known_error": "In our tests on over 100 crystals, our DFT code's and VASP's mean charges of an element differed by 0.01 e in the median, and by about 0.3 e at most, in perchlorates, where our DFT code's match a calculation with all the electrons."}, "notes": ["A Bader charge is not an oxidation state: in a salt it's usually smaller, and in an alloy it also counts how the atoms share the space.", "Our own script averages the atoms' charges, and gives any maximum of the density on a bond between two like atoms of a non-metal or metalloid to those atoms.", "The values leave out spin–orbit coupling.", "The remaining notes are on the crystal's structure and ground state.", "The gap in r²SCAN is typically 20 to 30% too narrow, by our tests.", "With spin–orbit coupling a gap in r²SCAN is usually too narrow, so it needn't be nearer the real one than the gap without."], "values": {"mean_charges_e": {"Cs": 0.83, "Bi": 2.05, "Sb": 1.7, "O": -1.32}, "mean_basin_volumes_Å3": {"Cs": 34.4, "Bi": 17.6, "Sb": 28.4, "O": 16.4}}, "structure": {"cell": {"a": 6.339, "c": 7.925}, "sites": [["Cs", "1a", 0, 0, 0], ["Cs", "2d", "1/3", "2/3", 0.3316], ["Bi", "1b", 0, 0, 0.5], ["Sb", "2d", "1/3", "2/3", 0.7874], ["O", "6i", 0.1752, 0.8248, 0.6763]], "relaxed_in": "r²SCAN", "starting_structure": "a guess, made by putting other elements into another crystal's structure, and relaxing or resizing it with learned potentials"}, "ground_state": {"method": "r²SCAN", "program": "our DFT code", "energy_above_hull_meV_per_atom": 11, "magnetic_order": "none"}, "run_times": {"this_property": ["Our DFT code, r²SCAN single point with Bader charges (12 atoms, 144 k-points): 19 s on 4 vCPUs (Intel Xeon)."]}}